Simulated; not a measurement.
{"property": "how strain changes a point defect's energies", "host": "wurtzite AlN", "formula": "AlN", "defect": "Ge on a site of Al paired with Ge on a site of Al", "symbol": "Ge_Al–Ge_Al", "method": "Plane-wave PAW DFT, in a supercell of 160 sites with one k-point away from Γ, Gaussian smearing of 0.01 eV and no symmetry, at 0 K and without vibrations, dispersion or spin–orbit coupling. Each charge starts from its own lowest site, structure and spin, which a search of many sites, rebonded shapes and random moves had found in r²SCAN and HSE06, without strain and with an older build. HSE06 relaxed the atoms to 0.005 eV/Å without strain, and to 0.01 at each strain of the series. DD-r²SCAN and r²SCAN each moved the atoms again, without strain. Each method has its own lattice and elastic constants, and its cutoff's middle is 510 eV in HSE06, 570 eV in DD-r²SCAN and 570 eV in r²SCAN. DD-r²SCAN is a dielectric-dependent global hybrid on r²SCAN, whose 23.6% of exact exchange is the inverse of r²SCAN's optical permittivity. G₀W₀ gives only the slope of the host's gap, on r²SCAN's orbitals and lattice and among 6×6×2 k-points, and warned that its gap or screening isn't converged. Each relaxed cell was searched for lower electronic states. A strained one starts from the unstrained structure and magnetic order, so another form may come lower under strain. Dipoles come from the stress less the perfect supercell's, averaged over the defect's own symmetry. Charged formation energies have Kumagai and Oba's correction, with r²SCAN's static permittivity and its slope in the strain. Their dipoles take the band edge's own slope, in place of the program's estimated offset.", "known_error": "Against measurements, and as a share of their mean size, HSE06 missed the volumes of 12 dopants in Si, Ge, GaAs and diamond by 20% on average, the pressure shifts of 16 levels in Si, Ge, GaAs and InP by 19%, and the traceless dipoles of 6 defects in Si and diamond by 26%, with every clear sign right. Most of those levels' shifts are largely the band's own. No other host was checked, and so no oxide or nitride.", "definitions": "Strain and stress are positive in tension. The conventional cell's a lies along x and its b in the plane of x and y, and tensors are listed as xx, yy, zz, yz, xz and xy. The elastic dipole is minus the formation energy's slope in the strain, with the atoms' chemical potentials fixed. The relaxation volume is that energy's slope in the pressure, where 1 Å³ is 6.24 meV/GPa. It's the crystal's change of volume at a fixed number of sites. An atom's listed neighbours are only its nearest, and may leave out bonds that are over about a tenth longer. A charged defect's values depend on where its electrons go, and have the Fermi level tied to the valence band's top unless they name the conduction band. Where a strain splits either edge, dipoles and slopes take its mean, while the series takes the highest valence state and the lowest conduction one. Under biaxial strain the crystal is a film on the named plane with a free face, and under uniaxial stress a bar along the named direction with free sides, both by linear elasticity. Slopes are for the printed orientation under each equivalent plane or direction. The series takes at each sign the one that lowers the energy most, as if the defect could turn. Each charge is oriented and turned by itself, so the difference of two charges' printed slopes needn't be a level's. The values hold only for the printed form and its copies under the host's symmetry. Any form on an unlike site or along an unlike bond (basal instead of along c, or the reverse) wasn't strained, though it can lie close in energy and have slopes of the other sign.", "notes": ["At the charge +2: In the search this pair lay above its separated parts at every Fermi level, so it isn't bound, and would last only while they can't move.", "By the search it can also take the charge -2, at which it wasn't strained."], "host_crystal": {"space_group": "P6_3mc", "a_b_c_Å": {"HSE06": [3.105, 3.105, 4.968], "DD-r²SCAN": [3.094, 3.094, 4.951], "r²SCAN": [3.107, 3.107, 4.979]}, "volume_per_atom_Å3": {"HSE06": 10.37, "DD-r²SCAN": 10.26, "r²SCAN": 10.41}, "bulk_modulus_GPa": {"HSE06": 212, "DD-r²SCAN": 220, "r²SCAN": 210}, "elastic_constants_in_HSE06_GPa": {"C11": 406, "C12": 140, "C13": 110, "C33": 381, "C44": 123, "C66": 133}, "band_gap_eV": {"HSE06": 5.62, "DD-r²SCAN": 6.79, "r²SCAN": 4.91}, "gap_under_pressure_meV_per_GPa": {"HSE06": 43.7, "DD-r²SCAN": 43.8, "r²SCAN": 42.1, "G₀W₀": 47.5}, "dipole_to_add_per_unit_charge_for_the_conduction_band_in_HSE06_eV": [12.2, 12.2, 4.4, 0.0, 0.0, 0.0]}, "states": [{"charge": 2, "net_spin_μB": 0, "structure_in_HSE06": {"point_group_within_0.1_Å": "m", "in_words": "One Ge has 4 N at 1.86 to 1.90 Å, and lies on a site of Al, which in the perfect crystal has 4 neighbours at a mean 1.89 Å. One Ge has 4 N at 1.85 to 1.91 Å, and lies on a site of Al, which in the perfect crystal has 4 neighbours at a mean 1.89 Å.", "nearest_atoms_Å": ["Ge 0.79 -0.46 -1.27", "Ge -0.79 0.46 1.27", "N 0.79 -2.22 -1.82", "N -2.30 -0.44 0.66", "N -0.75 0.43 -1.82", "N -0.76 0.44 3.12", "N 2.32 0.43 -1.82", "N -0.76 2.21 0.66", "N 0.77 -0.44 0.65"]}, "Bader_charges_and_volumes_in_HSE06": "Ge +2.13 e and 8.3 Å³; Ge +2.13 e and 8.3 Å³; the perfect host's Al +2.48 e and 3.7 Å³; the perfect host's N -2.48 e and 17.0 Å³", "elastic_dipole_eV": {"HSE06": [-5.2, -5.2, 14.6, -0.1, 0.1, 0.0], "DD-r²SCAN": [-5.7, -5.8, 14.7, -0.1, 0.1, 0.0], "r²SCAN": [-4.7, -4.8, 15.4, 0.0, 0.1, 0.0]}, "relaxation_volume_Å3": {"HSE06": 1.7, "DD-r²SCAN": 1.4, "r²SCAN": 2.2}, "relaxation_volume_with_the_Fermi_level_at_the_conduction_band_Å3": {"HSE06": 15.7, "DD-r²SCAN": 15.5, "r²SCAN": 15.6}, "slopes_of_the_formation_energy": {"meV_per_%_of_biaxial_strain": {"(0 0 1)": {"HSE06": 189, "DD-r²SCAN": 197, "r²SCAN": 179}}, "meV_per_%_of_strain_under_uniaxial_stress": {"[1 0 0], [1 1 0], [0 1 0]": {"HSE06": 67, "DD-r²SCAN": 70, "r²SCAN": 64}}}}, {"charge": 0, "net_spin_μB": 0, "structure_in_HSE06": {"point_group_within_0.1_Å": "m", "in_words": "One Ge has 3 N at 1.98 to 2.00 Å, and lies on a site of Al, which in the perfect crystal has 4 neighbours at a mean 1.89 Å. One Ge has 4 N at 1.80 to 1.88 Å, and lies 0.15 Å from a site of Al, which in the perfect crystal has 4 neighbours at a mean 1.89 Å. One N lies between the sites, with 1 Ge at 1.80 Å and 3 Al at 1.85 to 1.99 Å. A site of N, which in the perfect crystal has 4 neighbours at a mean 1.89 Å, is empty, with 2 Ge at 1.83 to 1.96 Å and 2 Al at 1.96 Å from its middle.", "nearest_atoms_Å": ["Ge 0.00 1.36 0.78", "Ge 0.01 -0.47 -1.78", "N 0.00 -0.43 0.97", "Al 1.58 -1.37 0.76", "Al -1.58 -1.37 0.77", "N 1.51 2.21 0.06", "N -1.52 2.21 0.06", "N 0.00 1.49 2.65", "N -1.59 -1.38 -2.55", "N 1.59 -1.38 -2.55", "Al 0.00 -0.48 2.96", "N 0.00 1.37 -2.55"]}, "Bader_charges_and_volumes_in_HSE06": "Ge +1.07 e and 14.3 Å³; Ge +2.11 e and 8.3 Å³; N -2.19 e and 13.9 Å³", "elastic_dipole_eV": {"HSE06": [6.4, 7.6, 19.5, 0.2, 0.0, 0.0], "DD-r²SCAN": [6.1, 7.5, 20.3, 0.3, 0.0, 0.0], "r²SCAN": [6.7, 8.0, 19.8, 0.1, 0.0, 0.0]}, "relaxation_volume_Å3": {"HSE06": 8.9, "DD-r²SCAN": 8.7, "r²SCAN": 9.2}, "slopes_of_the_formation_energy": {"meV_per_%_of_biaxial_strain": {"(0 0 1)": {"HSE06": -28, "DD-r²SCAN": -21, "r²SCAN": -38}}, "meV_per_%_of_strain_under_uniaxial_stress": {"[1 0 0]": {"HSE06": -2, "DD-r²SCAN": 1, "r²SCAN": -6}, "[1 1 0], [0 1 0]": {"HSE06": -14, "DD-r²SCAN": -12, "r²SCAN": -18}}}}], "levels": [{"transition": "(+2/0)", "above_the_valence_band_eV": {"HSE06": 4.15, "DD-r²SCAN": 4.75, "r²SCAN": 3.53}, "growth_of_its_distance_from_the_valence_band_meV_per_GPa": {"HSE06": 22, "DD-r²SCAN": 23, "r²SCAN": 22}, "growth_of_its_distance_from_the_conduction_band_meV_per_GPa": {"HSE06": 21, "DD-r²SCAN": 21, "r²SCAN": 20}}], "agreement_of_the_methods": "Each of the defect's volumes and slopes has 3 methods. Of the 9 that aren't close to zero, they agree on every sign, and their range is a median 9% of the largest size. They agree on the order of the charges' volumes.", "series_in_HSE06": {"hydrostatic_pressure": {"volume_change_%": [-1.5, 0.0, 1.5], "pressure_GPa": [3.27, 0.0, -3.08], "band_gap_eV": [5.761, 5.623, 5.485], "charge_+2": {"change_in_formation_energy_meV": [36, 0, -33], "the_same_at_the_conduction_band_meV": [313, 0, -308], "mean_distance_from_Ge_to_its_4_nearest_N_Å": [1.861, 1.869, 1.877]}, "charge_0": {"change_in_formation_energy_meV": [177, 0, -175], "mean_distance_from_Ge_to_its_3_nearest_N_Å": [1.978, 1.989, 2.001], "mean_distance_from_Ge_to_its_4_nearest_N_Å": [1.853, 1.861, 1.868]}, "(+2/0)_above_the_valence_band_eV": [4.218, 4.148, 4.077]}, "biaxial_strain_on_(0 0 1)": {"strain_%": [-2.0, -1.0, 0.0, 1.0, 2.0], "stress_GPa": [-10.51, -5.05, 0.0, 4.65, 8.92], "volume_change_per_unit_strain": 1.42, "band_gap_eV": [6.014, 5.84, 5.623, 5.405, 5.189], "rise_of_the_valence_top_beyond_its_mean_slope_meV": [28, -2, 0, -4, -15], "charge_+2": {"change_in_formation_energy_meV": [-316, -192, 0, 180, 347], "the_same_at_the_conduction_band_meV": [467, 243, 0, -255, -520], "mean_distance_from_Ge_to_its_4_nearest_N_Å": [1.855, 1.861, 1.869, 1.876, 1.883]}, "charge_0": {"change_in_formation_energy_meV": [42, 24, 0, -32, -73], "mean_distance_from_Ge_to_its_3_nearest_N_Å": [1.958, 1.973, 1.989, 2.007, 2.028], "mean_distance_from_Ge_to_its_4_nearest_N_Å": [1.845, 1.853, 1.861, 1.869, 1.877]}, "(+2/0)_above_the_valence_band_eV": [4.327, 4.256, 4.148, 4.042, 3.938]}, "uniaxial_stress_along_[1 0 0]_unless_another_is_named": {"strain_%": [-1.0, 0.0, 1.0], "stress_GPa": [-3.53, 0.0, 3.35], "volume_change_per_unit_strain": 0.51, "band_gap_eV": [5.698, 5.623, 5.544], "charge_+2": {"direction": ["[1 1 0]", null, "[1 0 0]"], "change_in_formation_energy_meV": [-67, 0, 64], "the_same_at_the_conduction_band_meV": [83, 0, -93], "mean_distance_from_Ge_to_its_4_nearest_N_Å": [1.866, 1.869, 1.872]}, "charge_0": {"direction": ["[1 0 0]", null, "[1 1 0]"], "change_in_formation_energy_meV": [-1, 0, -16], "mean_distance_from_Ge_to_its_3_nearest_N_Å": [1.983, 1.989, 1.995], "mean_distance_from_Ge_to_its_4_nearest_N_Å": [1.857, 1.861, 1.863]}, "(+2/0)_above_the_valence_band_eV": [4.181, 4.148, 4.108]}}, "run_times": ["HSE06 relaxation and search for lower states of the perfect supercell, in the DFT code (160 atoms): 27 s on one H200.", "HSE06 relaxation and search for lower states, in the DFT code, 2 runs (160 atoms): 22 to 30 s each on one H100.", "HSE06 relaxations and searches for lower states under strain of the perfect supercell, in the DFT code, 4 runs (160 atoms): 36 to 61 s each on one H200.", "HSE06 relaxations and searches for lower states under strain, in the DFT code, 2 runs (160 atoms): 121 to 137 s each on one H100.", "DD-r²SCAN relaxation and search for lower states of the perfect supercell, in the DFT code (160 atoms): 27 s on one H200.", "DD-r²SCAN relaxation and search for lower states, in the DFT code, 2 runs (160 atoms): 32 to 34 s each on one H100.", "r²SCAN relaxation and search for lower states of the perfect supercell, in the DFT code (160 atoms): 79 s on 8 vCPUs (AMD EPYC).", "r²SCAN relaxation and search for lower states, in the DFT code, 2 runs (160 atoms): 84 to 108 s each on 8 vCPUs (AMD EPYC)."]}